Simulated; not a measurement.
{"formula": "GdThTe4", "space_group": "Imm2", "property": "Bader charges", "method": {"name": "r²SCAN+rVV10, with Bader's analysis of the density", "program": "our DFT code", "known_error": "In our tests on over 100 crystals, our DFT code's and VASP's mean charges of an element differed by 0.01 e in the median, and by about 0.3 e at most, in perchlorates, where our DFT code's match a calculation with all the electrons."}, "notes": ["Sites are numbered by element in the order of the structure's list, and are given only where an element's atoms differ by 0.05 e or more.", "A Bader charge is not an oxidation state: in a salt it's usually smaller, and in an alloy it also counts how the atoms share the space.", "Our own script averages the atoms' charges, and gives any maximum of the density on a bond between two like atoms of a non-metal or metalloid to those atoms.", "Electrons between the atoms, as in an electride, count as an atom's unless the density has a maximum there.", "The values leave out spin–orbit coupling."], "caution": "The crystal's structure or ground state is in some doubt; see the notes after the results.", "structure": {"cell": {"a": 4.289, "b": 6.204, "c": 14.267}, "sites": [["Gd", "2a", 0, 0, 0], ["Th", "2a", 0, 0, 0.2764], ["Te", "2b", 0, 0.5, 0.3451], ["Te", "2b", 0, 0.5, 0.9358], ["Te", "4d", 0, 0.2514, 0.6395]], "relaxed_in": "r²SCAN+rVV10", "starting_structure": "a guess, made by putting other elements into another crystal's structure, and relaxing or resizing it with learned potentials"}, "values": {"mean_charges_e": {"Gd": 1.69, "Th": 1.95, "Te": -0.91}, "charges_of_unlike_sites_e": {"Te1": -1.06, "Te2": -1.05, "Te3": -0.77}, "mean_basin_volumes_Å3": {"Gd": 18.6, "Th": 23.1, "Te": 37.0}}, "ground_state": {"method": "r²SCAN+rVV10", "program": "our DFT code", "energy_above_hull_meV_per_atom": 0, "magnetic_order": "antiferromagnetic", "kind_of_order_is_decided_in_this_method": false}, "notes_on_the_results": {"notes": ["The remaining notes are on the crystal's structure and ground state.", "The magnetic order is undecided, since the lowest states are too close to rank with confidence.", "r²SCAN+rVV10 can choose the wrong magnetic order in a metal."]}, "run_times": {"this_property": ["Our DFT code, r²SCAN+rVV10 single point with Bader charges (24 atoms, 144 k-points, spin-polarised): 6.0 min on 16 vCPUs (Intel Xeon)."]}}